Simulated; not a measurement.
{"subject": "Segregation of Zr to the Σ17 (530)[001] symmetric tilt boundary of Mo (bcc)", "series": ["Guests at the Σ17 (530)[001] symmetric tilt boundary of Mo (bcc), in which the guest changes", "Zr at the grain boundaries of Mo (bcc), in which the boundary changes", "Zr at the Σ17 (530)[001] symmetric tilt boundary of bcc metals, in which the host changes"], "method": "Plane-wave PAW r²SCAN, at a cutoff of 450 eV, with no spin–orbit coupling, zero-point energy or entropy. The periodic cell has 144 sites and one guest for every 0.87 nm² of the boundary, 9.5 Å from its images. Its size is fixed, and its second boundary, whose atoms are held, is 13.2 Å away. The learned potential PET-MAD proposed forms at the boundary from 22 starts. r²SCAN relaxed 7 of those forms, mostly the likeliest to be lowest. The perfect crystal, in a cell of 128 sites, was searched likewise. The starts had the guest both on sites and in holes, and an atom that it replaces goes to the perfect crystal. A guest beside a vacancy wasn't tried, and a large one may lie lower there. Relaxations ran to 0.015 eV/Å, looser than the program's default, on 4 k-points with a Gaussian smearing of 0.25 eV. Each energy is a single point on 25 k-points, at a smearing of 0.15 eV, with a search for lower electronic states, extrapolated to no smearing. In those the program solves a few k-points and interpolates to the rest, which isn't its default, and the search's trials take a coarser mesh. The other cells' meshes are about as dense. The other methods are such single points on r²SCAN's lowest structures, scaled to their own volume of Mo: PBEsol (300 eV, lengths × 0.9932) and RPBE (300 eV, lengths × 1.008). Neighbours are an element's atoms up to 1.25 times as far as its nearest. A segregation energy is a form's energy less that of the guest's lowest form in the perfect crystal, so a negative one means that the boundary binds it. Whether the guest would dissolve or precipitate isn't tested.", "known_errors": "In our tests on 14 cases in metals, twice the area moved the lowest segregation energy by 0.04 eV on average (6% of the mean size, and at most 0.20 eV), and the change in the work of separation by 0.05 eV on average (5% of the mean size, and at most 0.39 eV). Harder searches on other potentials found a form over 0.05 eV lower, in the bulk or at the boundary, in none of 40 random cases, and on the faces in 1 of 40.", "lab_check": "This sort missed its lab check, of segregation energies in metals. Differences between guests' enthalpies in one metal were off by 0.43 eV, or 139% of their measured size. The median of three of our higher-energy boundaries stood for a polycrystal. Ours is the lowest site's energy at 0 K, while a measurement is made hot, and averages over many sites.", "clean_boundary": {"method": "r²SCAN", "crystal": "bcc", "sigma": 17, "disorientation_deg": 28.07, "energy_J_m2": 2.053, "excess_volume_A": 0.22, "work_of_separation_J_m2": 4.55, "roomiest_hole_radius_A": 2.0, "roomiest_hole_radius_in_the_bulk_A": 1.76, "repeat_in_coincidence_cells": 1, "found_by": "A search of 2,924 trials on interatomic potentials, ranked by the learned PET-MAD, varied the grains' slide, the boundary's number of atoms and its repeat, at the crystal's composition. r²SCAN relaxed the lowest candidates, and this is the lowest of those that ended soundly, or the simplest that ties with it."}, "in_the_perfect_crystal": [{"form": "in place of Mo", "r²SCAN": {"site_without_the_guest": {"neighbours": "14 Mo at a mean 2.91 Å", "Voronoi_volume_A3": 15.6}, "guest_to_neighbours_A": {"Mo": [2.78, 2.78, 2.78, 2.78, 2.78, 2.78, 2.78, 2.78, 3.17, 3.17, 3.17, 3.17, 3.17, 3.17]}, "guest_Voronoi_volume_A3": 16.4, "largest_move_of_the_host_A": 0.05, "guest_Bader_charge_e": 1.2}}], "at_the_boundary": [{"form": "in place of Mo, 0.7 Å from the plane (the roomiest site)", "such_places_per_nm2": 6.91, "r²SCAN": {"site_without_the_guest": {"neighbours": "13 Mo at a mean 2.99 Å", "Voronoi_volume_A3": 17.6}, "guest_to_neighbours_A": {"Mo": [2.75, 2.81, 2.81, 2.89, 2.91, 2.91, 3.16, 3.18, 3.19, 3.19, 3.22, 3.29, 3.37, 3.42]}, "guest_Voronoi_volume_A3": 18.8, "largest_move_of_the_host_A": 0.13, "guest_Bader_charge_e": 1.28, "segregation_energy_eV": -0.72}}, {"form": "in place of Mo, 1.9 Å from the plane", "such_places_per_nm2": 6.91, "r²SCAN": {"site_without_the_guest": {"neighbours": "14 Mo at a mean 2.96 Å", "Voronoi_volume_A3": 16.7}, "guest_off_that_site_A": 0.39, "guest_to_neighbours_A": {"Mo": [2.71, 2.78, 2.88, 2.88, 2.89, 2.93, 3.03, 3.12, 3.15, 3.2, 3.23, 3.24]}, "guest_Voronoi_volume_A3": 18.6, "largest_move_of_the_host_A": 0.34, "guest_Bader_charge_e": 1.27, "segregation_energy_eV": -0.48}}, {"form": "in place of Mo, 3.0 Å from the plane", "such_places_per_nm2": 6.91, "r²SCAN": {"site_without_the_guest": {"neighbours": "14 Mo at a mean 2.93 Å", "Voronoi_volume_A3": 16.2}, "guest_to_neighbours_A": {"Mo": [2.74, 2.79, 2.8, 2.84, 2.86, 2.92, 2.94, 3.03, 3.05, 3.16, 3.16, 3.17, 3.26, 3.27]}, "guest_Voronoi_volume_A3": 17.6, "largest_move_of_the_host_A": 0.35, "guest_Bader_charge_e": 1.26, "segregation_energy_eV": -0.25}}, {"form": "in place of Mo, 2.6 Å from the plane", "such_places_per_nm2": 6.91, "r²SCAN": {"site_without_the_guest": {"neighbours": "12 Mo at a mean 2.85 Å", "Voronoi_volume_A3": 15.5}, "guest_to_neighbours_A": {"Mo": [2.57, 2.7, 2.73, 2.79, 2.8, 2.81, 2.82, 2.89, 3.15, 3.16, 3.16, 3.17]}, "guest_Voronoi_volume_A3": 16.4, "largest_move_of_the_host_A": 0.11, "guest_Bader_charge_e": 1.12, "segregation_energy_eV": 0.17}}, {"form": "in place of Mo, 3.6 Å from the plane", "such_places_per_nm2": 6.91, "r²SCAN": {"site_without_the_guest": {"neighbours": "13 Mo at a mean 2.88 Å", "Voronoi_volume_A3": 15.5}, "guest_to_neighbours_A": {"Mo": [2.63, 2.73, 2.76, 2.78, 2.79, 2.79, 2.8, 2.82, 3.14, 3.16, 3.16, 3.17, 3.22]}, "guest_Voronoi_volume_A3": 16.3, "largest_move_of_the_host_A": 0.09, "guest_Bader_charge_e": 1.15, "segregation_energy_eV": 0.2}}, {"form": "in place of Mo, 1.6 Å from the plane (the tightest site)", "such_places_per_nm2": 6.91, "r²SCAN": {"site_without_the_guest": {"neighbours": "8 Mo at a mean 2.71 Å", "Voronoi_volume_A3": 15.4}, "guest_to_neighbours_A": {"Mo": [2.52, 2.68, 2.73, 2.78, 2.81, 2.82, 2.89, 3.04, 3.11, 3.15]}, "guest_Voronoi_volume_A3": 16.6, "largest_move_of_the_host_A": 0.26, "guest_Bader_charge_e": 1.1, "segregation_energy_eV": 0.36}}], "lowest_form": {"segregation_energy_eV": {"r²SCAN": -0.72, "PBEsol": -0.64, "RPBE": -0.64}, "agreement": "The methods agree on the sign. In r²SCAN, PBEsol and RPBE the boundary binds the guest. They span 0.08 eV, or 11% of the largest."}, "cohesion": {"method": "The cell is parted at the weakest cut that was found for the clean boundary (others may be as weak) by 13 Å of vacuum, with a dipole correction, and relaxed. The change in the work of separation is the guest's energy on the faces less that in its lowest form at the boundary (Rice and Wang's measure), so a positive one strengthens it and a negative one embrittles it. This is ideal brittle parting, with no plasticity, and it matters only as far as the guest gathers there. r²SCAN relaxed 3 of the potential's forms on the faces.", "lab_check": "This sort passed its lab check, of the sign of a guest's effect on cohesion in metals. Most of those measurements are loose, and the size of the change is unchecked.", "with_the_guest_in_its_lowest_form_on_or_just_under_either_face": {"form": "in place of Mo, 0.3 Å beyond the outermost plane of a face", "r²SCAN": {"site_without_the_guest": {"neighbours": "7 Mo at a mean 2.79 Å"}, "guest_off_that_site_A": 0.38, "guest_to_neighbours_A": {"Mo": [2.77, 2.77, 2.86, 2.86, 3.16, 3.16, 3.17, 3.23]}, "largest_move_of_the_host_A": 0.09, "guest_Bader_charge_e": 1.01, "change_in_work_function_eV": -0.22, "segregation_energy_eV": -1.27}, "change_in_work_of_separation_eV_per_guest": {"r²SCAN": -0.55, "PBEsol": -0.6, "RPBE": -0.48}, "at_this_coverage": {"r²SCAN": {"J_m2": -0.1, "percent_of_the_clean_work": -2.2}}, "agreement": "The methods agree on the sign. In r²SCAN, PBEsol and RPBE it lowers the work of separation of the boundary. They span 0.12 eV, or 20% of the largest."}, "with_the_guest_left_where_that_cut_finds_it": {"form": "in place of Mo, in the outermost plane of a face", "r²SCAN": {"site_without_the_guest": {"neighbours": "10 Mo at a mean 2.84 Å"}, "guest_off_that_site_A": 0.31, "guest_to_neighbours_A": {"Mo": [2.81, 2.81, 2.86, 2.86, 2.94, 2.94, 3.18, 3.18, 3.24, 3.31]}, "largest_move_of_the_host_A": 0.28, "guest_Bader_charge_e": 1.1, "change_in_work_function_eV": -0.12, "segregation_energy_eV": -0.88}, "change_in_work_of_separation_eV_per_guest": {"r²SCAN": -0.16, "PBEsol": -0.21, "RPBE": -0.14}, "at_this_coverage": {"r²SCAN": {"J_m2": -0.03, "percent_of_the_clean_work": -0.6}}, "agreement": "The methods agree on the sign. In r²SCAN, PBEsol and RPBE it lowers the work of this parting, which isn't the easiest. They span 0.07 eV, or 33% of the largest."}}, "structure": {"about": "The lowest form at the boundary, relaxed in r²SCAN, in Å, from the guest outwards. The boundary is normal to z.", "cell": [[9.452, 0.0, 0.0], [4.726, 9.186, 0.0], [0.0, 0.0, 26.369]], "atoms": "Zr 0.00 0.00 0.00; Mo 1.11 -2.25 -1.11; Mo 1.51 2.37 0.04; Mo -0.93 -2.42 1.09; Mo -1.28 0.32 2.57; Mo -1.69 2.37 0.02; Mo 1.32 0.55 -2.54; Mo 3.16 0.09 -0.06; Mo -2.09 -2.15 -1.06; Mo -1.87 0.55 -2.52; Mo 1.91 0.33 2.53; Mo -3.22 0.11 -0.14; Mo 0.28 2.46 2.16; Mo 2.25 -2.28 1.06; Mo -0.27 2.72 -2.05; Mo -0.38 -1.58 -3.11; Mo 0.48 -1.82 3.11; Mo -2.87 2.44 2.16; Mo 2.87 2.72 -2.05; Mo 2.78 -1.58 -3.12; Mo -2.67 -1.84 3.15; Mo -0.48 -4.33 -1.42; Mo 0.75 -4.52 1.21; Mo 3.44 2.46 2.16; Mo -4.04 -2.28 1.07; Mo 0.40 0.84 4.73; Mo -0.34 1.10 -4.71; Mo -3.52 -1.58 -3.11; Mo -4.41 0.31 2.50; Mo 4.44 0.54 -2.51; Mo 3.63 -1.84 3.13; Mo 4.64 2.29 0.01; Mo -2.44 -4.50 1.24; Mo -1.18 3.04 4.21; Mo 1.20 -3.79 -3.67; Mo 1.23 3.27 -4.17; Mo 1.22 -1.06 -5.26; Mo -2.75 0.83 4.73; Mo -1.09 -4.04 3.62; Mo -1.15 -1.32 5.26; Mo 1.97 3.04 4.20; Mo 2.80 1.09 -4.70; Mo -1.95 -3.78 -3.64; Mo -1.92 3.26 -4.17; Mo -1.93 -1.06 -5.26; Mo -5.22 -2.15 -1.07; Mo 2.00 -1.32 5.25; Mo 2.05 -4.02 3.59; Mo -3.62 -4.29 -1.42; Mo -3.49 1.10 -4.70; Mo 3.55 0.83 4.72; Mo -0.36 -3.22 -5.78; Mo 0.43 -3.48 5.79; Mo -4.25 -4.02 3.59; Mo 4.38 3.26 -4.17; Mo -4.30 -1.32 5.25; Mo 6.02 2.74 -2.06; Mo -1.16 1.39 6.87; Mo 1.22 1.64 -6.86; Mo 2.79 -3.22 -5.79; Mo -5.57 -4.48 1.20; Mo 2.00 1.39 6.87; Mo 0.42 3.56 6.34; Mo 5.12 3.03 4.20; Mo -2.72 -3.48 5.79; Mo -1.93 1.64 -6.86; Mo -5.10 -3.78 -3.64; Mo -5.08 -1.06 -5.26; Mo -0.35 3.81 -6.34; Mo -0.36 -0.51 -7.42; Mo 0.43 -0.77 7.42; Mo -3.51 -3.22 -5.78; Mo -2.73 3.55 6.34; Mo 2.80 3.81 -6.34; Mo 2.79 -0.51 -7.41; Mo -2.72 -0.77 7.42; Mo 3.57 3.55 6.34; Mo -6.77 -4.30 -1.42; Mo -3.51 -0.51 -7.41; Mo 3.58 -0.77 7.42; Mo 4.38 1.64 -6.87; Mo 1.22 -2.67 -7.95; Mo -1.15 -2.94 7.95; Mo -1.93 -2.67 -7.95; Mo 5.14 1.39 6.87; Mo 2.00 -2.94 7.94; Mo -5.87 -3.47 5.79; Mo 0.42 1.93 9.03; Mo -0.33 2.17 -9.00; Mo 5.95 3.80 -6.34; Mo -4.30 -2.94 7.94; Mo -1.16 4.09 8.50; Mo 1.24 4.37 -8.47; Mo -1.12 -0.22 9.56; Mo -2.73 1.93 9.03; Mo 1.99 4.09 8.50; Mo 1.16 0.05 -9.61; Mo 2.82 2.17 -9.00; Mo -1.91 4.37 -8.47; Mo 2.03 -0.22 9.56; Mo -5.08 -2.67 -7.95; Mo -2.00 0.05 -9.61; Mo -3.48 2.17 -9.00; Mo 3.57 1.93 9.03; Mo -0.43 -2.15 -10.07; Mo 0.46 -2.42 10.08; Mo -4.27 -0.22 9.56; Mo 4.39 4.37 -8.47; Mo 4.31 0.05 -9.61; Mo 2.72 -2.15 -10.07; Mo -2.69 -2.42 10.08; Mo 5.14 4.09 8.50; Mo -3.58 -2.15 -10.06; Mo 1.36 2.75 -11.04; Mo -1.22 2.45 11.15; Mo -1.79 2.75 -11.04; Mo 1.93 2.45 11.15; Mo 1.32 -4.30 -10.70; Mo -1.83 -4.30 -10.70; Mo -1.21 -4.54 10.69; Mo 1.94 -4.54 10.69; Mo 0.53 0.30 11.78; Mo -5.84 -2.42 10.08; Mo -0.67 0.52 -11.99; Mo -2.62 0.30 11.78; Mo 4.51 2.75 -11.04; Mo 2.48 0.52 -11.99; Mo 0.96 -1.69 -12.12; Mo -1.00 -1.84 12.12; Mo 3.68 0.30 11.78; Mo -4.36 -4.54 10.69; Mo -2.19 -1.69 -12.12; Mo 2.15 -1.84 12.12; Mo 5.09 2.45 11.15; Mo -4.98 -4.30 -10.70; Mo -3.82 0.52 -11.99; Mo -4.15 -1.84 12.12; Mo -5.35 -1.69 -12.12; Mo 0.17 2.90 -13.17; Mo 0.12 -4.08 13.08; Mo -2.98 2.90 -13.17; Mo 3.32 2.90 -13.17; Mo -3.03 -4.08 13.08; Mo -6.18 -4.08 13.08"}, "run_times": ["relaxations with the learned potential PET-MAD, which propose the guest's sites, 3 runs (128 to 144 atoms): 69 to 141 s each on 16 vCPUs (AMD EPYC, Intel Xeon).", "r²SCAN relaxation, 13 runs (128 to 144 atoms): 177 to 1,469 s each on 8 vCPUs (AMD EPYC, Intel Xeon).", "r²SCAN single point, with a search for lower electronic states, in the DFT code, 9 runs (128 to 144 atoms): 340 to 1,624 s each on 16 vCPUs (AMD EPYC, Intel Xeon).", "PBEsol stresses of the perfect crystal, for its lattice, in the DFT code (1 atoms): 5 s on 16 vCPUs (AMD EPYC).", "PBEsol single point, with a search for lower electronic states, in the DFT code, 2 runs (128 atoms): 144 to 227 s each on 16 vCPUs (AMD EPYC).", "RPBE stresses of the perfect crystal, for its lattice, in the DFT code (1 atoms): 4 s on 16 vCPUs (AMD EPYC).", "RPBE single point, with a search for lower electronic states, in the DFT code, 2 runs (128 atoms): 100 to 154 s each on 16 vCPUs (AMD EPYC, Intel Xeon).", "PBEsol single point, with a search for lower electronic states, in the DFT code, 3 runs (144 atoms): 22 to 38 s each on one H100.", "PBEsol single point, with a search for lower electronic states, in the DFT code, 2 runs (144 atoms): 24 to 26 s each on one H200.", "RPBE single point, with a search for lower electronic states, in the DFT code, 3 runs (144 atoms): 23 to 38 s each on one H100.", "RPBE single point, with a search for lower electronic states, in the DFT code, 2 runs (144 atoms): 29 to 32 s each on one H200.", "r²SCAN relaxation, in which at least one calculation stopped for want of memory: 581 s on 8 vCPUs (AMD EPYC).", "r²SCAN relaxation (144 atoms): 20 s on one H200.", "r²SCAN relaxation, 4 runs (144 atoms): 15 to 25 s each on one H100.", "r²SCAN single point, with a search for lower electronic states, in the DFT code (144 atoms): 78 s on one H200.", "r²SCAN single point, with a search for lower electronic states, in the DFT code, 2 runs (144 atoms): 86 to 91 s each on one H100."]}